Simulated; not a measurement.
{"property": "local vibrational modes of a defect", "host": "polar orthorhombic HfO₂", "formula": "HfO2", "defect": "an interstitial O paired with an interstitial O", "symbol": "O_i–O_i", "charge": "+2", "space_group_of_the_host": "Pca2_1", "series": ["Local modes of an interstitial O paired with another defect, in polar orthorhombic HfO₂", "Local modes of O_i–O_i in polar orthorhombic HfO₂, by charge", "Local modes of O_i–O_i(+2) across hosts"], "method": "Every value is calculated by DFT, and not measured, in the plane-wave PAW program VASP 6.6.1, and is in the meta-GGA r²SCAN unless it's under another method's name. The cell has 96 sites, on the lattice of r²SCAN in our DFT code, with one mean-value k-point, a cutoff of 500 eV and the PAW files Hf_sv_GW and O_GW_new. Its charge has a uniform background, and its forces no correction for that. Each run began with a rough one in PBEsol, from neutral atoms, whose mismatch in charge can set off a BRMIX warning there. The form and spin that it starts from were the lowest at this charge in HSE06, in a search of many sites, shapes and spins in our DFT code, on an earlier build, in which this charge is stable for some Fermi levels. That leaves out states whose carrier spreads into the host's bands. Such a search misses a lower form in about 4% of cases. r²SCAN relaxed that start, and moved each light atom (O#2, O#1 and O#3) by ±0.02 Å along three axes. The other force constants began as the perfect supercell's in r²SCAN, with guessed springs for new bonds. Those that a local mode needs were then calculated, by further moves along it, until at least 95% of it lay along calculated moves. That analysis is by our own code. To compare methods, the screened hybrid HSE06 and the GGAs PBEsol and RPBE were each set to relax the defect in that cell, and to move it there along the highest of those modes, up to three (only the highest of a degenerate set), allowing for a small change in their shape. All keep that one lattice. Each method's own would change its values. There is no dispersion term, spin–orbit coupling, temperature or zero-point expansion of the lattice.", "lab_check": "For modes of heavier atoms, r²SCAN passed a check against 45 measured lines in semiconductors, with none in an oxide. It found no mode for one. Its harmonic values of the rest were 2.0% off on average and 9% at worst, and its changes between defects in one host were 8% off, with the right sign in 269 of the 270 that were over 3%. HSE06 was about 2% off, and PBEsol and RPBE 3 to 4% too low. Over both H and heavier atoms, 45 isotope shifts were 4.6% off. Most of the measured lines were read in abstracts, reviews and tables, and no mode in a gap of the host's bands was among them.", "known_error": "In 95 defects in oxides, nitrides and other crystals with wide gaps, a cell of about twice this size changed local modes by 0.5% on average and 2.6% at most, but for one that relaxed otherwise. A 2×2×2 k-mesh changed those of about 120 defects by 0.2% on average and 3% at most. Harder PAW files at 950 eV changed 115 defects' modes by 0.5% on average and 7% at most. Moving every atom changed three defects' by at most 0.2%. A mode near a band's edge can count as local in one cell and not in another, and one can be missed if it's weakly localised, above all in a gap, or if it lies mostly on a displaced neighbour. Under 1,000 cm⁻¹ HSE06's values, which come from its forces, are now and then rough. ", "definitions": "A local mode here lies outside the perfect crystal's phonon bands (over 1% above their top, or in a gap and 2.5% clear of them), and has at least 30% of its kinetic energy on the light atoms and their neighbours. The defect's other atoms may have modes of their own, which are given apart, and only where they were calculated and lie over 2% above the bands. The point group is that of the atoms within about 3 Å of the defect, to 0.05 Å. Modes that it makes degenerate are given as one, at their mean, since the cell's shape and its k-points can split them, and can lower the point group too. Wavenumbers are harmonic unless they're called anharmonic, and are for each element's commonest isotope. Whether a mode shows in infrared absorption or Raman scattering isn't calculated. A light atom's force constants and own wavenumbers are with every other atom held, along its three principal axes, and aren't lines of a spectrum. Its quartiles are those of the wavenumbers among which its kinetic energy along that axis is shared once all atoms move. Inside the host's bands these are rough, since they rest mostly on the perfect crystal's force constants, and are no sharp lines. A small v is a vacancy.", "structure_in_r²SCAN": {"shape": "One O lies between the sites, with 1 O at 1.46 Å and 2 Hf at 2.03 to 2.17 Å. One O lies between the sites, with 1 O at 1.48 Å and 3 Hf at 2.09 to 2.37 Å. One O lies 0.99 Å from a 3-fold site of O, with 1 O at 1.46 Å and 3 Hf at 2.13 to 2.59 Å. A 3-fold site of O is empty, 1.22 Å from the O, 1.40 Å from the O and 1.88 Å from the O.", "point_group": "C1", "atoms_Å": {"O#1": "0.000 0.000 0.000", "O#2": "-1.536 -0.182 1.602", "O#3": "-2.395 0.040 -2.703", "O#4": "-2.228 -0.329 -1.299", "O#5": "1.421 0.307 0.175", "O#6": "-2.444 -0.249 2.767", "Hf#7": "-0.340 1.621 1.172", "Hf#8": "-3.094 -1.393 0.899", "Hf#9": "-2.949 -1.323 -4.208", "Hf#10": "-3.314 1.495 -1.439", "Hf#11": "-0.404 -1.366 -1.640", "Hf#12": "-0.599 -1.286 3.482", "Hf#13": "-0.317 1.431 -4.104"}, "largest_force_left_eV/Å": 0.01}, "electrons_in_r²SCAN": {"net_spin_μB": 0, "least_gap_within_one_spin_at_the_k_point_eV": 3.73, "energies_of_other_net_spins_above_it_unrelaxed_eV": {"2 μB": 3.49}}, "top_of_the_host's_phonon_bands_in_r²SCAN": "786 cm⁻¹, from the force constants of a perfect cell of 144 sites. Those lack the long-range field of the longest longitudinal optical waves, which may lie higher, or in a gap. Without that field a gap among the optical bands can also close, and a mode in it then isn't listed.", "local_modes": [{"r²SCAN_wavenumber_cm⁻¹": 957, "degeneracy": 1, "lies": "22% above the host's phonon bands", "motion": "It mainly stretches O#4–O#3.", "shares_of_its_kinetic_energy": {"O#3": 0.55, "O#4": 0.43}, "moves_for_a_longest_of_1": {"O#1": "-0.07 -0.03 -0.02", "O#3": "-0.11 0.01 -0.99", "O#4": "0.16 -0.29 0.82", "O#5": "0.06 0.01 0.01"}, "changes_of_bonds_with_those_moves": {"O#1–O#5": 0.14, "O#3–O#4": 1.85, "O#3–Hf#9": -0.74, "O#3–Hf#10": 0.54, "O#3–Hf#11": 0.48, "O#3–Hf#13": -0.42}, "isotopes_in_r²SCAN": [{"change": "¹⁸O in place of ¹⁶O at O#2, O#1 and O#3", "wavenumber_cm⁻¹": 928, "shift_cm⁻¹": -29.7}, {"change": "¹⁸O in place of ¹⁶O at O#4", "wavenumber_cm⁻¹": 934, "shift_cm⁻¹": -22.9}], "by_method_cm⁻¹": {"r²SCAN": 957, "HSE06": 1047, "PBEsol": 938, "RPBE": 923}, "methods'_range_as_%_of_their_mean": 12.8}, {"r²SCAN_wavenumber_cm⁻¹": 905, "degeneracy": 1, "lies": "15% above the host's phonon bands", "motion": "It mainly stretches O#5–O#1.", "shares_of_its_kinetic_energy": {"O#1": 0.5, "O#5": 0.48}, "moves_for_a_longest_of_1": {"O#1": "-0.94 -0.28 -0.18", "O#2": "0.05 0.01 -0.06", "O#3": "0.01 -0.01 0.08", "O#4": "0.01 0.02 -0.06", "O#5": "0.97 0.12 0.10"}, "changes_of_bonds_with_those_moves": {"O#2–O#6": 0.1, "O#1–O#5": 1.97, "O#1–Hf#7": 0.17, "O#1–Hf#11": -0.49, "O#3–O#4": -0.15}, "isotopes_in_r²SCAN": [{"change": "¹⁸O in place of ¹⁶O at O#2, O#1 and O#3", "wavenumber_cm⁻¹": 880, "shift_cm⁻¹": -25.7}, {"change": "¹⁸O in place of ¹⁶O at O#5", "wavenumber_cm⁻¹": 881, "shift_cm⁻¹": -24.5}], "by_method_cm⁻¹": {"r²SCAN": 905, "HSE06": 1010, "PBEsol": 887, "RPBE": 862}, "methods'_range_as_%_of_their_mean": 16.1}, {"r²SCAN_wavenumber_cm⁻¹": 862, "degeneracy": 1, "lies": "10% above the host's phonon bands", "motion": "It mainly stretches O#6–O#2.", "shares_of_its_kinetic_energy": {"O#6": 0.48, "O#2": 0.47}, "moves_for_a_longest_of_1": {"O#1": "0.00 0.10 0.14", "O#2": "0.69 0.25 -0.66", "O#6": "-0.63 0.16 0.76"}, "changes_of_bonds_with_those_moves": {"O#2–O#6": 1.93, "O#2–Hf#8": 0.45, "O#2–Hf#7": -0.71, "O#2–Hf#12": 0.37, "O#1–Hf#7": -0.17, "O#1–Hf#11": 0.17}, "isotopes_in_r²SCAN": [{"change": "¹⁸O in place of ¹⁶O at O#2, O#1 and O#3", "wavenumber_cm⁻¹": 839, "shift_cm⁻¹": -22.7}, {"change": "¹⁸O in place of ¹⁶O at O#6", "wavenumber_cm⁻¹": 840, "shift_cm⁻¹": -22.5}], "by_method_cm⁻¹": {"r²SCAN": 862, "HSE06": 990, "PBEsol": 824, "RPBE": 795}, "methods'_range_as_%_of_their_mean": 22.5}], "light_atoms_in_r²SCAN": [{"atom": "O#2", "neighbours_Å": {"O#6": 1.479, "Hf#8": 2.094, "Hf#7": 2.206, "Hf#12": 2.373}, "principal_axes": [{"axis": "0.78 0.60 -0.21", "force_constant_eV/Å²": 28.9, "own_wavenumber_cm⁻¹": 701, "quartiles_cm⁻¹": [620, 710, 860]}, {"axis": "-0.04 0.37 0.93", "force_constant_eV/Å²": 19.9, "own_wavenumber_cm⁻¹": 582, "quartiles_cm⁻¹": [320, 560, 720]}, {"axis": "0.63 -0.71 0.31", "force_constant_eV/Å²": 7.3, "own_wavenumber_cm⁻¹": 352, "quartiles_cm⁻¹": [260, 310, 410]}]}, {"atom": "O#1", "neighbours_Å": {"O#5": 1.465, "Hf#7": 2.029, "Hf#11": 2.172}, "principal_axes": [{"axis": "-0.18 -0.75 -0.64", "force_constant_eV/Å²": 28.9, "own_wavenumber_cm⁻¹": 701, "quartiles_cm⁻¹": [650, 740, 760]}, {"axis": "0.98 -0.08 -0.19", "force_constant_eV/Å²": 26.1, "own_wavenumber_cm⁻¹": 666, "quartiles_cm⁻¹": [230, 710, 910]}, {"axis": "0.09 -0.66 0.75", "force_constant_eV/Å²": 5.92, "own_wavenumber_cm⁻¹": 317, "quartiles_cm⁻¹": [190, 240, 390]}]}, {"atom": "O#3", "neighbours_Å": {"O#4": 1.461, "Hf#9": 2.105, "Hf#10": 2.135, "Hf#11": 2.659, "Hf#13": 2.867}, "principal_axes": [{"axis": "0.09 0.17 0.98", "force_constant_eV/Å²": 34.0, "own_wavenumber_cm⁻¹": 760, "quartiles_cm⁻¹": [450, 960, 960]}, {"axis": "-0.10 0.98 -0.16", "force_constant_eV/Å²": 14.0, "own_wavenumber_cm⁻¹": 487, "quartiles_cm⁻¹": [220, 550, 590]}, {"axis": "0.99 0.08 -0.11", "force_constant_eV/Å²": 5.17, "own_wavenumber_cm⁻¹": 296, "quartiles_cm⁻¹": [180, 260, 330]}]}], "bonds_by_method_Å": {"O#2–O#6": {"r²SCAN": 1.479, "HSE06": 1.439, "PBEsol": 1.478, "RPBE": 1.5}, "O#1–O#5": {"r²SCAN": 1.465, "HSE06": 1.433, "PBEsol": 1.459, "RPBE": 1.477}, "O#3–O#4": {"r²SCAN": 1.461, "HSE06": 1.43, "PBEsol": 1.456, "RPBE": 1.47}}, "host_crystal": {"primitive_cell_Å": ["0.0000 5.0301 0.0000", "0.0000 0.0000 5.0588", "5.2461 0.0000 0.0000"], "supercell_matrices": {"96 sites": [[0, 0, 2], [1, 2, 0], [-2, 0, 1]]}}, "run_times": ["r²SCAN relaxation, force constants and local modes, in VASP, in the small cell (98 atoms): 4,885 s on 32 vCPUs (AMD EPYC).", "HSE06 relaxation and displacements, in VASP, in the small cell (98 atoms): 8,672 s on 32 vCPUs (AMD EPYC).", "PBEsol relaxation and displacements, in VASP, in the small cell (98 atoms): 926 s on 16 vCPUs (Intel Xeon).", "RPBE relaxation and displacements, in VASP, in the small cell (98 atoms): 1,572 s on 16 vCPUs (AMD EPYC).", "r²SCAN single point at another spin, in VASP, in the small cell (98 atoms): 242 s on 32 vCPUs (AMD EPYC)."]}